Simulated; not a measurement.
{"property": "segregation of a dopant, solute or vacancy to a planar fault", "host": "Au", "host_structure": "fcc", "fault": "top of the slip by 1/6[1 1 -2] on (1 1 1)", "guest": "Nb on a site of Au", "series": ["Guests on sites of Au at the top of the slip by 1/6[1 1 -2] on (1 1 1) in fcc Au"], "definition": "A segregation energy is that of the cell with the guest at a site, less that with it at the reference, 10.8 Å from the fault's middle. A negative one means that the fault binds the guest. The crystal has slipped by 0.55 of the vector, where its energy is highest, so a negative one lowers the barrier to slip.", "method": "r²SCAN, with plane waves and PAW, in a fixed periodic cell of 108 sites, in which the faults lie 22 Å apart and the guest 10.1 Å from its images. The learned potential PET-MAD, which knows no charge, relaxed 15 starts, with the guest or its neighbours pushed off each site. r²SCAN relaxed every atom, from each ideal site, keeping each start's symmetry, with each atomic plane's centre held sideways. The plane waves faded out smoothly about a cutoff of 420 eV, with Gaussian smearing of 0.2 eV, and energies are taken to zero width. It was relaxed on 4×4×1 k-points, and its energy is on 6×6×2. The DFT code's search for lower electronic states ran on each final structure, on the coarser mesh, and included magnetic ones. PBEsol and RPBE repeated the main sites as single points on r²SCAN's structures, at 330 and 330 eV. The structures were scaled by 0.990 for PBEsol and 1.018 for RPBE, which brings the pure host to that functional's own volume. There is no spin–orbit coupling, and no vibration or temperature. Neighbours are listed out to 3.56 Å, or to 1.22 times the nearest one's distance if that is more.", "known_errors": "These segregation energies haven't been checked against measurements. Wider or longer cells, or denser k-meshes, moved the energies of ten substitutional solutes in nonmagnetic elemental metals by 0.005 eV (5%) on average, and at most by 0.02. Larger cells weren't tried in compounds. A search with three times the starts and no symmetry changed one of 13 cases drawn at random, none of them an interstitial, by over 0.01 eV. That was Ni in TiN, by 0.06, which can leave its site in several directions. A metal's expansion is an estimate, corrected by the finer mesh's stress and a guessed stiffness, and can differ by 0.05 Å from its relaxed structure's.", "segregation_energy_on_the_site_nearest_the_fault's_middle_eV": {"r2SCAN": 0.122, "PBEsol": 0.128, "RPBE": 0.118}, "agreement": "The methods agree on the sign. They span 0.01, or 8% of their mean size.", "lowest_site_near_the_fault": {"height_ang": -6.0, "segregation_energy_eV": {"r2SCAN": 0.012, "PBEsol": 0.01, "RPBE": 0.009}}, "sites": [{"height_ang": -1.23, "segregation_energy_eV": {"r2SCAN": 0.122, "PBEsol": 0.128, "RPBE": 0.118}, "r2SCAN": {"without_the_guest": {"neighbours_ang": "2 Au at 2.857, 6 Au at 2.916, 3 Au at 2.924, 1 Au at 3.462", "bader_charge_e": 0.0}, "neighbours_ang": "2 Au at 2.815, 2 Au at 2.871, 2 Au at 2.882, 3 Au at 2.889, 2 Au at 2.895, 1 Au at 3.440", "move_off_the_site_ang": 0.02, "bader_charge_e": 1.57, "segregation_on_the_coarser_mesh_eV": 0.091}}, {"height_ang": -3.62, "segregation_energy_eV": {"r2SCAN": 0.028, "PBEsol": 0.025, "RPBE": 0.023}, "r2SCAN": {"without_the_guest": {"neighbours_ang": "9 Au at 2.916, 3 Au at 2.924", "bader_charge_e": 0.0}, "neighbours_ang": "7 Au at 2.880, 5 Au at 2.883", "move_off_the_site_ang": 0.0, "bader_charge_e": 1.57, "segregation_on_the_coarser_mesh_eV": 0.012}}, {"height_ang": -6.0, "segregation_energy_eV": {"r2SCAN": 0.012, "PBEsol": 0.01, "RPBE": 0.009}, "r2SCAN": {"without_the_guest": {"neighbours_ang": "12 Au at 2.916", "bader_charge_e": 0.0}, "neighbours_ang": "8 Au at 2.879, 4 Au at 2.882", "move_off_the_site_ang": 0.0, "bader_charge_e": 1.57, "segregation_on_the_coarser_mesh_eV": 0.012}}, {"height_ang": -8.38, "segregation_energy_eV": {"r2SCAN": 0.003}, "r2SCAN": {"without_the_guest": {"neighbours_ang": "12 Au at 2.916", "bader_charge_e": 0.0}, "neighbours_ang": "10 Au at 2.880, 2 Au at 2.882", "move_off_the_site_ang": 0.0, "bader_charge_e": 1.57, "segregation_on_the_coarser_mesh_eV": 0.001}}, {"height_ang": -10.76, "role": "the reference", "stands_at_eV": 0.0, "r2SCAN": {"without_the_guest": {"neighbours_ang": "12 Au at 2.917", "bader_charge_e": 0.0}, "neighbours_ang": "8 Au at 2.879, 4 Au at 2.882", "move_off_the_site_ang": 0.0, "bader_charge_e": 1.57}}], "change_in_the_fault's_energy_for_each_percent_of_those_sites_mJ_per_m2": {"about": "It's an estimate for dilute guests spread at random, with no segregation. One part sums the energies on the 6 atomic planes of Au nearest the fault, and is uncertain by about 0.7, from the reference alone. The other is from the fault's own stress, as each per cent changes the lattice by +0.008%, taken as alike along all axes.", "r2SCAN": 7.2, "its_parts": {"from_the_sites": 7.0, "from_the_lattice": 0.2}}, "relaxation_volume_at_the_reference_from_the_cell's_pressure_r2SCAN_ang3": 0.4, "clean_fault_r2SCAN": {"energy_mJ_per_m2": 76.1, "expansion_along_the_normal_ang": 0.09, "volume_for_each_site_ang3": 17.62}, "perfect_crystal_r2SCAN": {"space_group": "Fm-3m (225)", "unstrained_cell_to_which_the_indices_refer": {"a_ang": 4.124, "b_ang": 4.124, "c_ang": 4.124, "alpha": 90.0, "beta": 90.0, "gamma": 90.0}, "bulk_modulus_at_fixed_shape_and_sites_GPa": 154}, "structures_r2SCAN": {"about": "The atoms are those nearest the guest, in Å from it, with z along the fault's normal.", "cell_ang": [[8.749, -5.051, 0.0], [0.0, 10.103, 0.0], [0.802, 0.463, 21.524]], "at_a_height_of_-1.23_ang": ["Nb 0.000 0.000 0.000", "Au 0.786 -1.223 2.410", "Au -0.666 1.292 2.410", "Au 1.428 2.490 -0.012", "Au 2.871 -0.008 -0.012", "Au -1.431 -2.501 -0.015", "Au -2.882 0.011 -0.015", "Au -1.439 -0.831 -2.363", "Au 1.436 -2.507 -0.018", "Au -1.453 2.497 -0.018", "Au 1.435 -0.834 -2.372", "Au -0.005 1.660 -2.372", "Au -2.108 -1.217 2.432", "Au 2.247 1.297 2.435", "Au 2.935 1.694 -2.427", "Au -0.006 -3.399 -2.423", "Au -2.947 1.694 -2.423", "Au -0.660 -3.759 2.446", "Au -3.586 1.308 2.446", "Au 3.718 -1.230 2.449", "Au 0.794 3.835 2.449", "Au -0.659 -0.380 4.829", "Au 2.260 -3.756 2.433", "Au -2.123 3.835 2.433", "Au -0.009 5.042 -0.015", "Au 4.362 -2.529 -0.015", "Au 4.367 2.521 -0.017", "Au 2.902 -3.372 -2.406", "Au -1.469 4.199 -2.406", "Au -4.377 -0.843 -2.403"], "at_the_reference": ["Nb 0.000 0.000 0.000", "Au 1.439 0.831 2.348", "Au -1.439 -0.831 -2.348", "Au -0.001 -1.665 2.349", "Au 1.443 -0.831 -2.349", "Au 1.440 -2.494 0.000", "Au -1.443 0.831 2.349", "Au 0.001 1.665 -2.349", "Au -1.440 2.494 0.000", "Au 1.442 2.496 -0.001", "Au 2.882 0.001 -0.001", "Au -1.442 -2.496 0.001", "Au -2.882 -0.001 0.001", "Au 2.943 1.699 -2.405", "Au -2.943 -1.699 2.405", "Au -0.001 -3.400 -2.402", "Au 2.945 -1.699 2.402", "Au -2.945 1.699 -2.402", "Au 0.001 3.400 2.402", "Au 2.907 3.366 2.377", "Au -4.369 -0.834 -2.377", "Au 4.369 0.834 2.377", "Au -2.907 -3.366 -2.377", "Au 1.457 -0.842 4.754", "Au 0.001 -1.683 -4.754", "Au -0.001 1.683 4.754", "Au -1.457 0.842 -4.754", "Au 1.463 -4.201 2.380", "Au 2.906 -3.367 -2.380", "Au -2.906 3.367 2.380"]}, "run_times": ["r²SCAN relaxation of the perfect crystal, in the DFT code (1 atoms): 12 s on 8 vCPUs (AMD EPYC).", "r²SCAN single points of the perfect crystal, in the DFT code (9 atoms): 137 s on 8 vCPUs (AMD EPYC).", "r²SCAN relaxations and single points along a slip, in the DFT code, 2 runs (9 atoms): 99 to 1,285 s each on 16 vCPUs (AMD EPYC).", "a search of a guest's sites and forms on the learned potential PET-MAD (108 atoms): 55 s on 16 vCPUs (Intel Xeon).", "r²SCAN runs of the wide cell without a guest, in the DFT code, 2 runs (108 atoms): 155 to 742 s each on 16 vCPUs (AMD EPYC, AMD EPYC 9755).", "r²SCAN relaxation and single point of a guest at one site, in the DFT code, 5 runs (108 atoms): 1,660 to 2,755 s each on 16 vCPUs (AMD EPYC 9755, Intel Xeon, Intel Xeon 6975P-C).", "PBEsol search for the perfect crystal's volume, in the DFT code (1 atoms): 5 s on 8 vCPUs (AMD EPYC).", "PBEsol single points on r²SCAN's structures, in the DFT code, 4 runs (108 atoms): 610 to 1,710 s each on 16 vCPUs (AMD EPYC 9755, Intel Xeon).", "RPBE search for the perfect crystal's volume, in the DFT code (1 atoms): 5 s on 8 vCPUs (AMD EPYC).", "RPBE single points on r²SCAN's structures, in the DFT code, 4 runs (108 atoms): 689 to 1,049 s each on 16 vCPUs (AMD EPYC, Intel Xeon)."]}